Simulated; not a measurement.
{"material": "I4₁/amd WB(001) on Pnma YF₃(010)", "family": "metals on semiconductors and insulators", "design": {"substrate": "YF3", "film": "WB", "fit": 1}, "method": "One abrupt interface between two stoichiometric slabs in vacuum, at 0 K, with the film strained to the substrate. Indices are on the axes of each space group's standard setting. Each crystal was relaxed beforehand in r²SCAN+rVV10 in VASP. The learned potential PET-MAD ranked its faces and endings, and with D3 chose the arrangement, and but for magnetic metals and some other magnets set the film's thinning and inner displacements and each slab's far face, which DFT holds as they are. r²SCAN+rVV10 in our DFT code (PAW, 480 eV, dipole correction) relaxed up to 6 Å on each side of the interface, and the same atoms of each slab alone, for up to three pairs of endings. The values are those of the pair with the highest work of separation less the cost of its two cuts, which is the potential's less what the bare slabs gain in DFT. Band edges are those of the unstrained bulk crystals in HSE06, plus any spin–orbit shift from r²SCAN in VASP, lined up by the atoms' potentials in each slab's middle, and followed to the interface along any field there.", "check_against_measurements": {"summary": "The barriers were compared with published measurements on 249 pairs, whatever face was measured and with a pair's two barriers related by its measured gap, and were 0.45 eV off for electrons and 0.53 for holes (root mean square), with the largest misses on wide gaps. Their differences between two substrates under one metal beat predicting none, though for electrons only narrowly without the gaps of over 5 eV, but those between two metals on one substrate didn't: they were 0.44 eV off against 0.38, though 70% of those measured at 0.2 eV or more had the right sign. The works were compared with those of 62 pairs, mostly from liquid drops on ceramics or glass and then raised by 28% (the median by which the solid metals' calculated surface energies exceed their liquids' measured surface tensions), and were 0.76 J/m² too high on average, most of all on nitrides, SiC and diamond, and their differences were worse than predicting none (1.04 against 0.54 J/m²). The dipole is unchecked. Where two metals' barriers were calculated to differ by 0.65 eV or more, the measured difference was typically a third of that, so a ranking of metals is the calculation's, and may not hold in real contacts. The 25 electron barriers that were calculated at 0.6 eV or less, with 1.5 eV or more for holes, were 0.5 eV too low on average. About a fifth of the library was added after this comparison: most of its magnets, ordered alloys and semimetals, every crystal of over 24 atoms, and those with Pr, Nd or a noble gas. Eleven electron barriers with those metals, seven of them Cr's, were then 0.77 eV off, or 0.43 without Cr on BN, which was 2.2 eV too low. Three more were stopped unfinished.", "properties": {"electron barrier": {"bar": "missed, with an error in a change of substrate of 0.63 eV, against a bar of 0.40 and 1.31 for predicting no change", "least_change_taken_as_resolved": "0.65 eV"}, "hole barrier": {"bar": "missed, with an error in a change of substrate of 0.80 eV, against a bar of 0.40 and 1.71 for predicting no change", "least_change_taken_as_resolved": "0.8 eV"}}, "failed": {"a barrier's change between two metals on one substrate": "an error of 0.44 eV, against a bar of 0.40 and 0.38 for predicting no change", "work of separation": "an error in a change of 1.04 J/m², against a bar of 0.45 and 0.54 for predicting no change"}}, "known_limit": "Against measurements of liquid metals on crystals with a gap, this method's works of separation did worse than predicting no change. They are those of ideal, clean faces, and can be many times the measured ones, above all on diamond, SiC and nitrides.", "warnings": ["Nothing tests how far the two crystals would react in time, or whether this interface could be grown. Other faces, endings or oxygen contents can give very different values."], "substrate": {"formula": "YF3", "space_group": "Pnma", "lattice_lengths_A": [6.37, 6.835, 4.34], "face": "(010)", "cells_in_the_ending": 1, "outer_planes_before_relaxing": "F₂, Y₂F₂ at 1.3 Å, F₂ at 2.6 Å", "on_the_relaxed_bare_face": "each element's outermost atom lies at a depth of 0.0 Å for F and 1.3 Å for Y", "hse06_gap_eV": 10.31, "r2scan_rvv10_gap_without_spin_orbit_coupling_eV": 8.72, "spin_orbit_coupling_included": true, "bare_ionisation_energy_eV": 10.79, "bare_electron_affinity_eV": 0.48}, "film": {"formula": "WB", "space_group": "I4_1/amd", "lattice_lengths_A": [3.123, 3.123, 16.836], "face": "(001)", "cells_in_the_ending": 1, "outer_planes_before_relaxing": "B, W at 0.7 Å, W at 2.5 Å", "on_the_relaxed_bare_face": "each element's outermost atom lies at a depth of 0.0 Å for B and 0.5 Å for W", "note": "The lattice lengths are the unstrained crystal's, and the bare levels the strained film's.", "bare_work_function_eV": 4.68}, "fit": "6 cells of WB(001) on 2 of YF₃(010), with [1-10] along [001], in 55.3 Å² and 168 atoms; the film is strained by −1.8% and −3.9% in the plane and +2.7% along its normal", "values": {"electron_barrier_eV": 3.65, "hole_barrier_eV": 6.67, "work_of_separation_J_per_m2": 0.36, "shortest_distance_across_A": 2.5, "interface_dipole_eV": 0.55}, "standard_errors": {}, "definitions": {"electron_barrier_eV": "The substrate's conduction edge less the Fermi level.", "hole_barrier_eV": "The Fermi level less the substrate's valence edge.", "work_of_separation_J_per_m2": "The energy to part the interface into two relaxed slabs, with the film still strained.", "shortest_distance_across_A": "The shortest distance between an atom of the substrate and one of the film.", "interface_dipole_eV": "How far joining raises the film's levels against the substrate's, from where a common vacuum level puts them."}, "search": ["the learned potential PET-MAD, with D3's dispersion, relaxed 32 placings, and has a work of separation of 0.37 J/m² for this one", "YF₃ ends, before relaxing and in one cell of its face, in F₂, Y₂F₂ at 1.3 Å, F₂ at 2.6 Å", "WB ends, before relaxing and in one cell of its face, in B, W at 0.7 Å, W at 2.5 Å"], "other_endings": [], "bonding": "shortest distance across 2.50 Å (W–F, the film's atom first); contacts within 1.17 times their covalent radii and 0.7 Å of both atoms' shortest: W–F 1.8 per nm² at 2.50 Å", "structure": {"cell_A": [[4.34, 0.0, 0.0], [0.0, 12.739, 0.0], [0.0, 0.0, 48.0]], "symbols": "F F Y Y F F F F F F Y Y F F F F F F Y Y F F F F F F Y Y F F F F F F Y Y F F F F F F Y Y F F F F F F Y Y F F F F F F Y Y F F F F F F Y Y F F F F F F Y Y F F F F F F Y Y F F F F F F Y Y F F F F B W W B B W W B B W W B B W W B B W W B B W W B B W W B B W W B B W W B B W W B B W W B B W W B B W W B B W W B B W W B B W W B B W W B B W W B", "substrate_atoms": 96, "positions_from_the_learned_potential_A": [[2.77, 4.19, 7.28], [3.74, 1.01, 7.28], [4.0, 5.56, 8.55], [2.51, 2.38, 8.55], [0.45, 3.32, 8.5], [1.73, 0.13, 8.5], [3.79, 1.05, 9.86], [2.72, 4.24, 9.86], [0.52, 5.33, 10.7], [1.65, 2.14, 10.7], [0.27, 0.84, 11.99], [1.89, 4.02, 11.99], [3.97, 3.05, 12.0], [2.54, 6.23, 12.0], [1.66, 2.13, 13.28], [0.51, 5.31, 13.28], [2.68, 4.24, 14.14], [3.83, 1.06, 14.14], [4.07, 5.54, 15.42], [2.44, 2.35, 15.42], [0.37, 3.32, 15.42], [1.8, 0.13, 15.42], [3.83, 1.06, 16.7], [2.68, 4.24, 16.7], [0.51, 5.31, 17.56], [1.66, 2.13, 17.56], [0.27, 0.83, 18.84], [1.9, 4.02, 18.84], [3.97, 3.05, 18.84], [2.54, 6.24, 18.84], [1.66, 2.13, 20.11], [0.51, 5.31, 20.11], [2.68, 4.24, 20.98], [3.83, 1.06, 20.98], [4.07, 5.52, 22.26], [2.42, 2.35, 22.26], [0.37, 3.31, 22.29], [1.8, 0.15, 22.26], [3.8, 1.07, 23.58], [2.7, 4.2, 23.61], [0.56, 5.3, 24.49], [1.6, 2.16, 24.51], [0.26, 0.77, 25.69], [1.81, 4.01, 25.79], [3.86, 3.13, 25.89], [2.69, 6.16, 25.74], [1.39, 2.02, 27.13], [0.76, 5.6, 27.17], [2.77, 10.56, 7.28], [3.74, 7.38, 7.28], [4.0, 11.93, 8.55], [2.51, 8.74, 8.55], [0.45, 9.69, 8.5], [1.73, 6.5, 8.5], [3.79, 7.42, 9.86], [2.72, 10.61, 9.86], [0.52, 11.7, 10.7], [1.65, 8.51, 10.7], [0.27, 7.21, 11.99], [1.89, 10.39, 11.99], [3.97, 9.42, 12.0], [2.54, 12.6, 12.0], [1.66, 8.5, 13.28], [0.51, 11.68, 13.28], [2.68, 10.61, 14.14], [3.83, 7.43, 14.14], [4.07, 11.91, 15.42], [2.44, 8.72, 15.42], [0.37, 9.69, 15.42], [1.8, 6.5, 15.42], [3.83, 7.43, 16.7], [2.68, 10.61, 16.7], [0.51, 11.68, 17.56], [1.66, 8.5, 17.56], [0.27, 7.2, 18.84], [1.9, 10.39, 18.84], [3.97, 9.42, 18.84], [2.54, 12.61, 18.84], [1.66, 8.5, 20.11], [0.51, 11.68, 20.11], [2.68, 10.61, 20.98], [3.83, 7.43, 20.98], [4.07, 11.91, 22.22], [2.45, 8.71, 22.22], [0.37, 9.69, 22.25], [1.81, 6.47, 22.28], [3.84, 7.39, 23.55], [2.7, 10.61, 23.52], [0.55, 11.7, 24.33], [1.66, 8.48, 24.32], [0.34, 7.23, 25.67], [1.89, 10.37, 25.61], [3.98, 9.41, 25.66], [2.54, 12.62, 25.75], [1.76, 8.52, 26.8], [0.47, 11.61, 26.81], [3.17, 5.96, 40.72], [1.0, 5.96, 40.22], [3.17, 5.95, 38.35], [3.17, 8.08, 37.68], [2.09, 7.02, 36.6], [4.26, 7.01, 35.88], [2.09, 7.01, 34.06], [4.25, 7.01, 33.33], [3.16, 8.07, 32.26], [0.99, 8.06, 31.59], [3.15, 8.08, 29.73], [0.97, 8.09, 29.24], [3.17, 10.2, 40.72], [1.0, 10.2, 40.22], [3.17, 10.2, 38.35], [3.17, 12.32, 37.68], [2.09, 11.26, 36.6], [4.26, 11.26, 35.88], [2.09, 11.26, 34.06], [4.26, 11.26, 33.34], [3.18, 12.33, 32.27], [1.01, 12.34, 31.59], [3.18, 12.32, 29.75], [1.02, 12.32, 29.26], [1.0, 8.08, 40.72], [3.17, 8.08, 40.22], [1.0, 8.08, 38.35], [1.0, 10.2, 37.68], [4.26, 9.14, 36.6], [2.09, 9.14, 35.88], [4.26, 9.14, 34.06], [2.08, 9.13, 33.33], [1.0, 10.2, 32.27], [3.17, 10.2, 31.59], [0.99, 10.2, 29.74], [3.16, 10.21, 29.24], [3.17, 1.71, 40.72], [1.0, 1.71, 40.22], [3.17, 1.71, 38.35], [3.17, 3.83, 37.68], [2.09, 2.77, 36.6], [4.26, 2.77, 35.88], [2.09, 2.77, 34.06], [4.26, 2.77, 33.33], [3.17, 3.83, 32.26], [1.01, 3.83, 31.58], [3.18, 3.83, 29.75], [1.01, 3.83, 29.26], [1.0, 12.32, 40.72], [3.17, 12.33, 40.22], [1.0, 12.32, 38.35], [1.0, 1.71, 37.68], [4.26, 0.65, 36.6], [2.09, 0.65, 35.88], [4.26, 0.65, 34.06], [2.09, 0.65, 33.34], [1.01, 1.72, 32.28], [3.18, 1.71, 31.58], [1.03, 1.71, 29.61], [3.21, 1.71, 29.22], [1.0, 3.83, 40.72], [3.17, 3.83, 40.22], [1.0, 3.83, 38.35], [1.0, 5.95, 37.68], [4.26, 4.89, 36.6], [2.09, 4.89, 35.88], [4.26, 4.89, 34.06], [2.09, 4.89, 33.33], [1.0, 5.95, 32.28], [3.17, 5.96, 31.57], [0.97, 5.94, 29.59], [3.14, 5.95, 29.22]], "relaxed_positions_A": [[2.77, 4.19, 7.28], [3.74, 1.01, 7.28], [4.0, 5.56, 8.55], [2.51, 2.38, 8.55], [0.45, 3.32, 8.5], [1.73, 0.13, 8.5], [3.79, 1.05, 9.86], [2.72, 4.24, 9.86], [0.52, 5.33, 10.7], [1.65, 2.14, 10.7], [0.27, 0.84, 11.99], [1.89, 4.02, 11.99], [3.97, 3.05, 12.0], [2.54, 6.23, 12.0], [1.66, 2.13, 13.28], [0.51, 5.31, 13.28], [2.68, 4.24, 14.14], [3.83, 1.06, 14.14], [4.07, 5.54, 15.42], [2.44, 2.35, 15.42], [0.37, 3.32, 15.42], [1.8, 0.13, 15.42], [3.83, 1.06, 16.7], [2.68, 4.24, 16.7], [0.51, 5.31, 17.56], [1.66, 2.13, 17.56], [0.27, 0.83, 18.84], [1.9, 4.02, 18.84], [3.97, 3.05, 18.84], [2.54, 6.24, 18.84], [1.66, 2.13, 20.11], [0.51, 5.31, 20.11], [2.68, 4.24, 20.98], [3.83, 1.06, 20.98], [4.06, 5.52, 22.27], [2.43, 2.36, 22.27], [0.37, 3.32, 22.26], [1.79, 0.16, 22.24], [3.79, 1.07, 23.56], [2.7, 4.21, 23.58], [0.57, 5.3, 24.44], [1.59, 2.16, 24.46], [0.26, 0.77, 25.68], [1.81, 4.0, 25.79], [3.85, 3.12, 25.84], [2.69, 6.15, 25.67], [1.41, 2.05, 27.04], [0.76, 5.57, 27.09], [2.77, 10.56, 7.28], [3.74, 7.38, 7.28], [4.0, 11.93, 8.55], [2.51, 8.74, 8.55], [0.45, 9.69, 8.5], [1.73, 6.5, 8.5], [3.79, 7.42, 9.86], [2.72, 10.61, 9.86], [0.52, 11.7, 10.7], [1.65, 8.51, 10.7], [0.27, 7.21, 11.99], [1.89, 10.39, 11.99], [3.97, 9.42, 12.0], [2.54, 12.6, 12.0], [1.66, 8.5, 13.28], [0.51, 11.68, 13.28], [2.68, 10.61, 14.14], [3.83, 7.43, 14.14], [4.07, 11.91, 15.42], [2.44, 8.72, 15.42], [0.37, 9.69, 15.42], [1.8, 6.5, 15.42], [3.83, 7.43, 16.7], [2.68, 10.61, 16.7], [0.51, 11.68, 17.56], [1.66, 8.5, 17.56], [0.27, 7.2, 18.84], [1.9, 10.39, 18.84], [3.97, 9.42, 18.84], [2.54, 12.61, 18.84], [1.66, 8.5, 20.11], [0.51, 11.68, 20.11], [2.68, 10.61, 20.98], [3.83, 7.43, 20.98], [4.06, 11.92, 22.23], [2.46, 8.72, 22.23], [0.38, 9.7, 22.22], [1.8, 6.49, 22.26], [3.84, 7.4, 23.52], [2.71, 10.61, 23.52], [0.57, 11.7, 24.31], [1.66, 8.49, 24.3], [0.34, 7.22, 25.65], [1.9, 10.37, 25.63], [3.99, 9.4, 25.63], [2.55, 12.62, 25.72], [1.77, 8.49, 26.77], [0.48, 11.62, 26.78], [3.17, 5.94, 40.66], [1.01, 5.94, 40.16], [3.18, 5.94, 38.29], [3.17, 8.07, 37.62], [2.09, 7.0, 36.54], [4.26, 7.0, 35.82], [2.09, 7.0, 34.01], [4.25, 7.0, 33.27], [3.17, 8.07, 32.21], [1.0, 8.06, 31.53], [3.16, 8.06, 29.65], [0.98, 8.07, 29.28], [3.17, 10.19, 40.66], [1.01, 10.19, 40.16], [3.18, 10.19, 38.29], [3.17, 12.31, 37.62], [2.09, 11.25, 36.54], [4.26, 11.25, 35.82], [2.09, 11.25, 34.01], [4.26, 11.24, 33.27], [3.18, 12.31, 32.22], [1.01, 12.32, 31.55], [3.18, 12.31, 29.65], [1.02, 12.31, 29.3], [1.0, 8.07, 40.66], [3.18, 8.07, 40.16], [1.01, 8.06, 38.29], [1.0, 10.19, 37.62], [4.26, 9.13, 36.54], [2.09, 9.13, 35.82], [4.25, 9.12, 34.0], [2.09, 9.13, 33.27], [1.0, 10.19, 32.22], [3.17, 10.19, 31.49], [1.0, 10.19, 29.67], [3.16, 10.19, 29.13], [3.17, 1.7, 40.66], [1.01, 1.7, 40.16], [3.18, 1.69, 38.29], [3.17, 3.82, 37.62], [2.09, 2.76, 36.54], [4.26, 2.76, 35.82], [2.1, 2.76, 34.0], [4.26, 2.75, 33.26], [3.18, 3.82, 32.2], [1.01, 3.82, 31.52], [3.18, 3.82, 29.68], [1.02, 3.81, 29.27], [1.0, 12.31, 40.66], [3.18, 12.31, 40.16], [1.01, 12.31, 38.29], [1.0, 1.7, 37.62], [4.26, 0.63, 36.54], [2.09, 0.63, 35.82], [4.26, 0.64, 34.01], [2.1, 0.64, 33.28], [1.01, 1.7, 32.22], [3.19, 1.69, 31.49], [1.04, 1.7, 29.57], [3.21, 1.69, 29.15], [1.0, 3.82, 40.66], [3.18, 3.82, 40.16], [1.01, 3.82, 38.29], [1.0, 5.94, 37.62], [4.26, 4.88, 36.54], [2.09, 4.88, 35.82], [4.26, 4.88, 34.0], [2.09, 4.88, 33.26], [1.0, 5.94, 32.22], [3.17, 5.95, 31.49], [0.98, 5.93, 29.55], [3.15, 5.94, 29.16]], "largest_force_eV_per_A": 0.065}, "run_times": ["structure search with the learned potential PET-MAD and D3 (168 atoms): 309 s on 16 vCPUs (AMD EPYC).", "r²SCAN+rVV10 potentials and edges of a bulk crystal in our DFT code (16 atoms): 5 s on 16 vCPUs (AMD EPYC).", "HSE06 band edges of a bulk crystal in our DFT code (16 atoms): 9 s on 16 vCPUs (Intel Xeon).", "r²SCAN+rVV10 relaxation of a slab in our DFT code, 3 runs (72 to 168 atoms): 30 to 632 s each on 16 vCPUs (AMD EPYC).", "r²SCAN+rVV10 single point of a slab in our DFT code (168 atoms): 343 s on 60 vCPUs (Intel Xeon).", "r²SCAN+rVV10 single point of a slab in our DFT code, 2 runs (72 to 96 atoms): 31 to 92 s each on 16 vCPUs (AMD EPYC)."]}